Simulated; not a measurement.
{"reaction": "SiHCl3 + HBr → SiBrCl3 + H2", "what": "Protolysis in the gas: the Br of HBr takes the place of H on Si, and that leaves with its H.", "about": "One reaction of two uncharged molecules in the gas. The first is a precursor for atomic layer or chemical vapour deposition, a fragment of one or the product of its earlier exchanges, and the other a co-reactant, etchant, by-product or radical that it may meet. Such reactions run where doses overlap, and are only analogues of those on a surface. The reaction was listed by rule, so the same pair may react faster in another way, and its molecules may never have been made. Each is taken as a monomer, though some, such as BH3 and many of Al's, dimerise. Formulas show which atoms are joined, and no multiple bonds.", "method": {"program": "PySCF 2.15.1, in Gaussian basis sets with density fitting. Elements beyond Kr have scalar-relativistic core potentials, and lighter ones no relativity.", "search": "The learned potential OrbMol-v2 searched each molecule's shapes, conformers and spins. It sought the path from random guesses with the bonds half made, and by drawing the free molecules together, and followed each saddle down on both sides. Isomers of one complex are taken to interconvert freely.", "structures": "The lowest few forms of each molecule and the lowest path's saddles were relaxed in ωB97X-D3(BJ), in def2-TZVP with def2-SVP on C and H. So were that path's intermediates, and the reactants' complex and the deepest one where the potential binds them by over 34 kJ/mol, in one whole spin. That functional also gave the harmonic vibrations (by finite differences), the dipoles, the Mayer bond orders and the Hirshfeld charges, whose free atoms are spherical, spin-restricted Hartree–Fock ones.", "energies": "Single points on those structures in def2-TZVPD, with no counterpoise correction. ωB97M-V is the main method, and each molecule has the spin that is lowest in it. Open shells are unrestricted, and so is a singlet saddle, pair's complex or molecule with a partly filled d shell, where ωB97X-D3(BJ) finds that lower. Those states were tested for stability only in that functional, from which the others start. The d⁰ molecules of Cr, Ru and Os were tested too, unless a doubt says otherwise, but are taken as open shells only where all four functionals prefer that by 8 kJ/mol or more, since exact exchange favours it. Other singlet molecules are restricted and untested. r²SCAN has no exact exchange, and usually puts barriers too low. Spin–orbit coupling is left out, but for the levels of free O, OH and halogen atoms, which are from separate first-order PBE0 runs in our DFT code.", "CCSD(T)": "On restricted Hartree–Fock orbitals with a frozen core, in def2-TZVPP, plus MP2's change on going to def2-QZVPP. It isn't extrapolated to a complete basis. Transition metals' outer s and p shells, and the d shells of Ga to Br and In to I, are correlated in these valence bases with no counterpoise correction, which overbinds their saddles and complexes (by up to 26 kJ/mol, or 39%, in a few tests in MP2).", "thermal_terms": "Ideal gases at 1 bar, of rigid rotors with unscaled harmonic vibrations, each in one conformer. The entropy of modes under about 100 cm⁻¹ is damped by Grimme's formula. All the methods share these terms.", "rates": "Transition-state theory from the free reactants over each saddle, with Eckart's tunnelling. That is in series with their meeting, as hard spheres 5 Å across, and with the products' parting, by detailed balance with such a meeting (or for a single product, with its falling apart at kT/h). They're forward rates, in the limit of high pressure, with any complex in a steady state. An error of 10 kJ/mol changes one eightfold at 300 °C. The shared entropies' error can be tenfold too, and isn't in the spread."}, "known_errors": ["Against measurements on small molecules, ωB97M-V missed three of our five marks. Its reaction enthalpies are off by 7 kJ/mol on average (8%) in 27 cases with no transition metal, which passed, and by 20 (24%) in 14 with one, which missed. Its 16 rates of abstraction are off threefold on average, which passed. Its 12 other rates are off twentyfold, and their changes between like cases by 106%, which missed. The worst are its only two of transition metals: Ti(NMe2)4 with NH3 is ten million times too slow, for no known reason, and Fe(CO)4 with H2, which changes spin, 20,000 times too fast. Its 20 activation energies are off by 7 kJ/mol (42%), which missed. In that order CCSD(T), which lacks that Ti case, is off by 6%, 16%, elevenfold, eightfold and 21%. Four more cases have no calculated rate. Nearly all the rates are of silanes and germanes, and none is of Mo, W, Ru, Rh or Ir, nor of an exchange between centres, a silylation, an addition to an oxo or a transfer of O.", "In 47 random cases with a rate, most of them small, a separate search from other random starts gave one over ten times higher in 1 (2%), by 300,000 times, and over ten times lower in 2.", "DFT refines only the potential's lowest saddle for a stage, unless that fails. "], "molecules": {"SiHCl3": {"spin": "singlet", "reacting_bonds": ["Si–H 1.47 Å, order 0.94"], "charges_e": ["Si +0.35"], "dipole_D": 0.83, "symmetry_number": 3}, "HBr": {"spin": "singlet", "reacting_bonds": ["H–Br 1.42 Å, order 0.99"], "dipole_D": 0.95, "symmetry_number": 1}, "SiBrCl3": {"spin": "singlet", "reacting_bonds": ["Si–Br 2.18 Å, order 1.25"], "charges_e": ["Si +0.32"], "dipole_D": 0.09, "symmetry_number": 3}, "H2": {"spin": "singlet", "reacting_bonds": ["H–H 0.76 Å, order 1.00"], "dipole_D": 0.0, "symmetry_number": 2}}, "reaction_enthalpy_at_298_K_kJ_mol": {"ωB97M-V": -68.1, "PW6B95-D3(BJ)": -69.9, "PBE0-D3(BJ)": -68.4, "r²SCAN-D4": -72.9, "CCSD(T)": -66.4, "range": "6.5 kJ/mol, 9% of their mean size", "signs": "agree"}, "of_which_zero_point_kJ_mol": -9.2, "reaction_entropy_at_298_K_J_mol_K": -28.1, "ωB97M-V_reaction_free_energy_at_1_bar_kJ_mol": {"100 °C": -57.6, "200 °C": -55.1, "300 °C": -52.8, "400 °C": -50.6}, "paths": [{"whole_spin": "singlet", "tries": 192, "path": "The lowest found. A lower one may exist.", "stages": [{"saddle_between": "the reactants' complex and the products' complex, by descents in DFT", "imaginary_mode_cm-1": "896i", "enthalpy_over_the_free_reactants_at_298_K_kJ_mol": {"ωB97M-V": 177.5, "PW6B95-D3(BJ)": 166.6, "PBE0-D3(BJ)": 155.8, "r²SCAN-D4": 153.2, "CCSD(T)": 184.6, "range": "31.4 kJ/mol, 19% of their mean size", "signs": "agree"}, "of_which_zero_point_kJ_mol": 0.1, "entropy_at_298_K_J_mol_K": -137.4, "parting": ["Si–H 1.66 Å, order 0.46", "H–Br 1.81 Å, order 0.30"], "forming": ["Si–Br 2.60 Å, order 0.66", "H–H 0.93 Å, order 0.42"], "other_bonds_between_the_two": ["Si–H 1.80 Å, order 0.22"], "charge_on_the_first_reactants_atoms_e": 0.11, "structure_Å": "Cl 0.00 0.00 0.00; Si 1.93 0.36 0.43; H 2.70 1.61 -0.35; Cl 1.77 1.79 1.92; Cl 3.07 -1.04 1.33; Br 2.62 -0.59 -1.90; H 2.78 0.98 -1.03"}]}], "rates": {"°C": [100, 200, 300, 400], "log10_rate_constant_cm3_per_molecule_and_s": {"ωB97M-V": [-38.2, -32.9, -29.4, -26.9], "PW6B95-D3(BJ)": [-36.7, -31.7, -28.4, -26.1], "PBE0-D3(BJ)": [-35.2, -30.5, -27.4, -25.2], "r²SCAN-D4": [-34.8, -30.2, -27.2, -25.0], "CCSD(T)": [-39.2, -33.7, -30.1, -27.5], "range": [4.4, 3.5, 2.9, 2.5]}, "ωB97M-V_log10_chance_per_collision": [-28.7, -23.5, -20.0, -17.5], "ωB97M-V_limited_at_300_°C_by": "a saddle", "ωB97M-V_tunnelling_factor_at_the_highest_saddle": [1.7, 1.4, 1.3, 1.2]}, "run_times": ["search over shapes, conformers and spins, with the learned potential OrbMol-v2, 4 runs (2 to 5 atoms): 12 to 15 s each on 4 vCPUs (AMD EPYC, Intel Xeon).", "ωB97X-D3(BJ) relaxations and vibrations, and single points in four functionals, in PySCF, 2 runs (5 atoms): 83 to 165 s each on 8 vCPUs (AMD EPYC, Intel Xeon).", "ωB97X-D3(BJ) relaxations and vibrations, and single points in four functionals, in PySCF, 2 runs (2 atoms): 8 to 10 s each on 4 vCPUs (AMD EPYC).", "search for a reaction's path, with the learned potential OrbMol-v2, 2 runs (7 atoms): 118 to 302 s each on 16 vCPUs (AMD EPYC).", "ωB97X-D3(BJ) saddle search and vibrations, and single points in four functionals, in PySCF (7 atoms): 834 s on 8 vCPUs (AMD EPYC).", "CCSD(T) in a triple-zeta basis, and MP2 in that and a quadruple-zeta one, in PySCF, 2 runs (5 to 7 atoms): 267 to 377 s each on 8 vCPUs (AMD EPYC).", "CCSD(T) in a triple-zeta basis, and MP2 in that and a quadruple-zeta one, in PySCF, 3 runs (2 to 5 atoms): 4 to 143 s each on 4 vCPUs (AMD EPYC)."]}